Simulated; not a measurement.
{"formula": "Fr2NaGdBr6", "space_group": "Fm-3m", "property": "effective masses", "method": {"name": "r²SCAN+rVV10 without spin–orbit coupling or phonons, as the bare bands' conductivity masses, averaged over each edge's carriers at 300 K", "program": "The DFT code and BoltzTraP2 26.3.1", "known_error": "We have no test on magnets or on bands as narrow as its electrons', whose masses depend strongly on the functional, and whose real carriers often hop as small polarons."}, "notes": ["The distance to the next band is the least at one k-point, among the states within 0.1 eV of the edge.", "A density-of-states mass is that of one band with both spins which would hold as many carriers.", "Spin–orbit coupling on its heavy atoms can change the masses markedly.", "Spin–orbit coupling splits a degenerate valence top, and in our tests on nine cubic crystals made the holes' density-of-states mass 1.8 times lighter.", "The moments are held in their order, which a real crystal may have lost at 300 K. Another order, even of nearly the same energy, can halve or double a heavy mass.", "Values are capped at 50 mₑ. A heavier mass is only rough, and the interpolation's noise can make it far too light.", "The remaining notes are on the crystal's structure and ground state.", "Nearly all the compounds of Fr from which the hull is built are copies of like elements' compounds, so a missing competing phase is likelier than usual.", "The gap of a halide in r²SCAN+rVV10 is typically 25 to 35% too narrow, by our tests.", "With spin–orbit coupling a gap in r²SCAN+rVV10 is usually too narrow, so it needn't be nearer the real one than the gap without.", "r²SCAN+rVV10 can choose the wrong magnetic order, or give one to a crystal that really has none."], "caution": "Some of these results are doubtful; see the notes after them.", "structure": {"cell": {"a": 11.306}, "sites": [["Fr", "8c", 0.25, 0.25, 0.25], ["Na", "4a", 0, 0, 0], ["Gd", "4b", 0.5, 0.5, 0.5], ["Br", "24e", 0.2525, 0, 0]], "relaxed_in": "r²SCAN+rVV10", "starting_structure": "a guess, made by putting other elements into another crystal's structure, with its cell estimated from like compounds, by learned potentials and a fit to DFT's volumes"}, "values": {"electron_mass_mₑ": "over 50", "electron_density_of_states_mass_mₑ": 25, "effective_density_of_conduction_states_at_300_K_per_cm3": 3.2e+21, "conduction_bottom_at": "Γ", "distance_to_the_next_conduction_band_of_its_spin_eV": 0.05, "distance_to_the_conduction_bottom_of_the_other_spin_eV": 0.94, "hole_mass_mₑ": 1.9, "hole_density_of_states_mass_mₑ": 7.1, "effective_density_of_valence_states_at_300_K_per_cm3": 4.7e+20, "valence_top_at": "Γ", "distance_to_the_next_valence_band_of_its_spin_eV": 0.0, "distance_to_the_valence_top_of_the_other_spin_eV": 0.0}, "ground_state": {"method": "r²SCAN+rVV10", "program": "dft", "energy_above_hull_meV_per_atom": 0, "magnetic_order": "ferromagnetic", "kind_of_order_is_decided_in_this_method": false}, "notes_on_the_results": {"notes": ["Electrons, whose edge lies at Γ: 1300 mₑ in all directions. Their density-of-states mass, that of one band with both spins which would hold as many carriers as all their valleys do, is 25.2 mₑ. At the edge's own wavevector, the next band of its spin lies 0.07 eV higher. Among the states within 0.1 eV of the edge, that vertical distance falls to about 0.05 eV. The other spin's edge lies about 0.94 eV higher.", "Three bands of one spin meet at the valence top, to within 5 meV.", "HSE06 puts the conduction bottom in the other spin, so the electrons' masses may differ from these.", "The conduction bottom is probably gadolinium's empty 4f level, as it chiefly was in 161 of the 162 similar crystals with such heavy electrons whose edges we analysed. The electrons' masses then depend strongly on where that level falls, and in one repeat a second code's was nearly three times as heavy.", "The remaining notes are on the crystal's structure and ground state.", "The magnetic order is undecided, since the lowest states are too close to rank with confidence. The spins lie 8.0 Å or more apart and hardly couple, so they would be paramagnetic at all but the lowest temperatures."]}, "run_times": {"this_property": ["r²SCAN+rVV10 single point with band energies, 6 runs (10 atoms, 128 k-points, spin-polarised): from 20 s (bands at 16 k-points) to 63 s (bands at 320 k-points) on 16 vCPUs, summing to 3.9 min.", "r²SCAN+rVV10 single point with band energies (10 atoms, 128 k-points, bands at 1 k-point, spin-polarised): 47 s on 4 vCPUs (AMD EPYC).", "BoltzTraP2, band interpolation and Boltzmann transport (10 atoms, 19 bands, 256 irreducible k-points): 15 s on 4 vCPUs (AMD EPYC).", "Together these used 66 vCPU-minutes."]}}